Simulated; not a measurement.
{"formula": "YPdIn6", "space_group": "P4/mmm", "property": "orbital make-up of the electronic states", "method": {"name": "r²SCAN, with Löwdin's projections of the states", "program": "our DFT code", "known_error": "In our tests on 61 crystals, our DFT code and VASP agreed within 0.05 eV on a centre and 1 point on a share nine times in ten, but another choice of orbitals often changes a share by 10 to 60% of itself, and typically moves a centre by 0.1 eV, or by 0.3 for an early metal's d and 0.7 for a metal's p."}, "notes": ["Our DFT code projects the states on free atoms' orbitals, made orthogonal by Löwdin's method, and our own script averages over energy, so counts and shares are approximate.", "A shell's centre is the mean energy of the middle 80% of its filled states, over all its element's atoms, and its marks are the means around their 10% and 90% points. Its count includes its share of the bonds, so a formally empty shell has one too.", "Energies are from the Fermi level, and states are counted down to −12 eV, or −17 for Y 4d, In 5s and In 5p. A shell may have gaps between its marks, so its centre is a mean and needn't be a level. Weight in a distant band can pull a mark far out, and the centre too.", "Densities of states are of both spins, and are converged to about 5%, except beside narrow peaks and in dips. Those at the Fermi level are averaged over about 0.1 eV, so beside a steep edge they take in its tail.", "The rest of the states lies in shells that aren't named, such as most elements' outer s, or in no orbital, as between the atoms. Most metals' empty p shells aren't projected on, so their neighbours' counts and shares take in part of that weight.", "The d shell of Y is wide enough to take in part of the neighbours' states, so its weight in the filled states and at the Fermi level can be too high.", "These states are calculated without spin–orbit coupling, which would split In 5p."], "values": {"filled_shells": {"Y 4d": {"electrons_per_atom": 1.9, "centre_eV": -2.12, "lower_mark_eV": -6.2, "upper_mark_eV": -0.4}, "Pd 4d": {"electrons_per_atom": 9.3, "centre_eV": -3.83, "lower_mark_eV": -5.1, "upper_mark_eV": -2.6}, "In 5s": {"electrons_per_atom": 1.0, "centre_eV": -6.26, "lower_mark_eV": -9.3, "upper_mark_eV": -2.0}, "In 5p": {"electrons_per_atom": 2.1, "centre_eV": -3.59, "lower_mark_eV": -7.8, "upper_mark_eV": -0.9}}, "states_at_the_fermi_level_per_eV_per_atom": 0.3, "mean_states_per_eV_per_atom_in_ranges_from_the_fermi_level": {"−1.5 to 0 eV": 0.32, "−0.3 to 0 eV": 0.24, "0 to 0.3 eV": 0.43, "0 to 1.5 eV": 0.61}, "shares_at_the_fermi_level_percent": {"In 5p": 41, "Y 4d": 25, "In 5s": 21, "Pd 4d": 6, "the rest": 7}, "states_at_the_fermi_level_per_eV_per_atom_of_its_element": {"Y 4d": 0.58, "Pd 4d": 0.14, "In 5s": 0.085, "In 5p": 0.16}}, "structure": {"cell": {"a": 4.513, "c": 9.653}, "sites": [["Y", "1a", 0, 0, 0], ["Pd", "1b", 0, 0, 0.5], ["In", "2h", 0.5, 0.5, 0.1403], ["In", "4i", 0, 0.5, 0.3345]], "relaxed_in": "r²SCAN", "starting_structure": "a guess, made by putting other elements into a known structure and scaling its cell"}, "ground_state": {"method": "r²SCAN", "program": "our DFT code", "energy_above_hull_meV_per_atom": 146, "magnetic_order": "none"}, "notes_on_the_results": {"notes": ["Within 1.5 eV of the Fermi level the density of states, per eV and atom and averaged over about 0.1 eV, is highest (0.71) at +0.95 eV. Within 1.5 eV of the Fermi level it is lowest (0.24) at −0.15 eV."]}, "run_times": {"this_property": ["Our DFT code, r²SCAN single point with density of states (8 atoms, 256 k-points, 1,575-point k-mesh for the density of states): 14 s on 16 vCPUs (AMD EPYC)."]}}